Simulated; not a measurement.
{"material": "amorphous Ge₁₈Si₁₀Se₅₁.₁S₂₀.₉", "family": "chalcogenide glasses", "design": {"Ge": 18, "As": 0, "Sb": 0, "Si": 10, "Ga": 0, "chalcogens": {"Se": 71, "S": 29}}, "nominal_atomic_percent": {"Ge": 18, "Si": 10, "Se": 51.12, "S": 20.88}, "method": "One small cell of this glass, which a learned potential quenched from the melt. r²SCAN-D3 in the DFT code relaxed the atoms without spin, in a cell whose volume the potential had set, and HSE06 was run on the result. A gap lies between a cell's highest filled and lowest empty levels at Γ. The gap without tail states leaves about four orbitals per hundred atoms out of each band. The formation energy is from the elements' crystals, with no correction. The quench is many orders of magnitude faster than any real melt's, and the glass has no hydrogen or pores, so a deposited film may be denser or lighter. This composition may crystallise or unmix when it is really melted. In tests r²SCAN-D3 lowered the potential's resting cells by 20 to 75 meV/atom, so the potential's structures are approximate.", "check_against_measurements": "None of these values has been checked against measurements.", "atoms_in_the_cell": {"Ge": 15, "S": 17, "Se": 42, "Si": 8}, "shows_crystalline_order": false, "formation_energy_ev_per_atom": -0.261, "r2scan_gap_ev": 1.468, "r2scan_gap_without_tail_states_ev": 2.022, "hse06_gap_ev": 2.114, "hse06_gap_without_tail_states_ev": 2.714, "relaxation": {"converged": true, "steps": 12, "energy_change_ev": -1.143, "largest_force_left_ev_per_angstrom": 0.046}, "structure_from_the_learned_potential": {"cubic_cell_side_angstrom": 13.871, "positions_angstrom": {"Ge": [[1.674, 10.481, 0.509], [10.285, 12.081, 2.261], [0.985, 4.748, 10.416], [9.803, 9.955, 0.35], [7.771, 7.183, 3.859], [12.783, 9.952, 7.87], [4.413, 10.37, 5.108], [3.74, 6.282, 10.983], [10.614, 9.956, 10.655], [5.357, 10.79, 8.45], [13.604, 5.204, 1.665], [2.555, 13.046, 13.172], [4.564, 0.321, 8.872], [5.023, 2.672, 5.006], [10.935, 4.862, 6.149]], "S": [[10.974, 2.18, 8.934], [6.276, 0.718, 7.478], [0.354, 9.069, 13.287], [3.344, 9.848, 8.893], [5.728, 11.635, 6.402], [10.93, 9.938, 2.289], [6.5, 3.193, 3.407], [1.837, 13.602, 11.125], [10.137, 2.909, 5.379], [10.028, 5.343, 8.124], [7.646, 9.493, 0.904], [4.294, 2.174, 10.129], [12.588, 4.896, 10.522], [1.93, 9.203, 2.302], [11.194, 8.745, 8.888], [1.59, 6.739, 11.186], [12.823, 7.254, 2.079]], "Se": [[8.114, 12.572, 3.073], [7.111, 5.89, 5.711], [12.081, 11.794, 11.042], [12.987, 0.591, 6.457], [4.489, 4.635, 12.573], [0.767, 12.626, 0.804], [7.34, 9.473, 8.859], [9.657, 13.54, 6.607], [8.058, 9.381, 4.632], [2.433, 13.701, 7.933], [4.101, 8.158, 5.877], [11.042, 6.784, 4.783], [4.966, 8.229, 11.569], [3.891, 1.05, 13.577], [8.413, 10.904, 10.386], [12.137, 4.111, 0.158], [3.7, 4.625, 4.758], [4.988, 10.619, 2.819], [12.515, 1.892, 0.804], [1.345, 3.149, 12.147], [5.927, 6.772, 2.416], [0.551, 8.217, 7.427], [10.159, 12.265, 13.76], [3.624, 10.95, 13.175], [0.579, 2.033, 2.126], [11.97, 10.625, 5.69], [2.186, 11.067, 5.521], [11.842, 13.474, 3.337], [0.034, 3.846, 3.558], [6.743, 5.284, 12.786], [10.577, 8.485, 12.562], [4.135, 5.662, 8.726], [1.806, 5.872, 0.766], [13.124, 4.394, 6.944], [2.093, 4.512, 8.324], [6.076, 2.863, 7.147], [2.333, 1.352, 6.156], [13.623, 11.698, 9.215], [5.347, 12.423, 10.186], [6.998, 7.056, 11.293], [9.711, 6.227, 2.915], [3.938, 0.656, 4.576]], "Si": [[5.787, 5.13, 3.983], [11.585, 12.881, 5.566], [7.268, 10.473, 2.794], [11.732, 4.191, 8.731], [0.747, 7.864, 1.131], [2.472, 9.357, 6.998], [2.868, 1.556, 11.576], [10.935, 1.543, 6.875]]}}, "structure_relaxed_by_dft": {"cubic_cell_side_angstrom": 13.871, "positions_angstrom": {"Ge": [[1.669, 10.382, 0.553], [10.294, 12.078, 2.238], [0.913, 4.685, 10.471], [9.68, 10.058, 0.241], [7.642, 7.166, 3.738], [12.901, 10.066, 7.879], [4.531, 10.505, 5.155], [3.668, 6.285, 11.124], [10.671, 10.026, 10.58], [5.538, 10.978, 8.471], [13.6, 5.105, 1.911], [2.58, 13.011, 13.175], [4.764, 0.532, 8.949], [4.89, 2.548, 4.705], [10.591, 4.659, 6.221]], "S": [[11.067, 2.063, 9.034], [6.484, 1.128, 7.668], [0.361, 8.927, 13.384], [3.471, 10.202, 8.91], [5.866, 11.795, 6.411], [10.838, 9.903, 2.153], [6.359, 3.162, 3.131], [2.02, 13.635, 11.101], [9.737, 2.684, 5.652], [9.882, 5.247, 8.286], [7.504, 9.661, 0.795], [4.518, 2.267, 10.329], [12.526, 4.915, 10.536], [1.875, 9.196, 2.419], [11.33, 8.773, 8.846], [1.493, 6.661, 11.313], [12.771, 7.168, 2.126]], "Se": [[8.152, 12.572, 3.144], [7.018, 5.814, 5.561], [12.446, 11.49, 11.183], [12.937, 0.792, 6.273], [4.475, 4.629, 12.684], [0.751, 12.545, 0.742], [7.474, 9.58, 8.88], [9.767, 13.295, 6.741], [8.024, 9.335, 4.532], [2.772, 13.62, 7.892], [4.295, 8.298, 6.042], [10.844, 6.428, 4.67], [5.038, 8.177, 11.478], [3.833, 1.056, 13.714], [8.706, 11.258, 10.071], [12.289, 4.073, 0.203], [3.577, 4.546, 4.582], [4.99, 10.815, 2.856], [12.695, 1.811, 0.78], [1.413, 3.149, 12.216], [5.802, 6.739, 2.307], [0.751, 8.393, 7.724], [10.098, 12.367, 13.736], [3.653, 10.908, 13.232], [0.719, 2.07, 2.114], [12.475, 10.734, 5.608], [2.248, 11.109, 5.473], [11.827, 13.447, 3.35], [13.708, 3.551, 3.711], [6.766, 5.336, 12.703], [10.322, 8.527, 12.429], [3.959, 5.686, 8.827], [1.854, 5.793, 1.139], [12.891, 4.432, 6.898], [2.036, 4.348, 8.409], [5.603, 2.998, 6.927], [2.347, 1.088, 6.045], [13.085, 12.121, 9.021], [5.727, 12.624, 10.166], [6.84, 6.772, 10.882], [9.517, 6.046, 2.801], [3.809, 0.508, 4.304]], "Si": [[5.665, 5.07, 3.841], [11.688, 12.878, 5.58], [7.262, 10.529, 2.749], [11.646, 4.136, 8.775], [0.755, 7.781, 1.28], [2.631, 9.51, 7.063], [2.989, 1.607, 11.641], [10.85, 1.428, 6.994]]}}, "run_times": ["a learned potential's quench at 0.5 K/ps in LAMMPS, 4 melts to a run, 4 runs (399 to 401 atoms): 5,712 to 5,968 s each on 4 vCPUs (AMD EPYC).", "a learned potential's quench of 6 small cells in LAMMPS (80 atoms): 242 s on 4 vCPUs (AMD EPYC).", "r²SCAN-D3 relaxation, 6 runs (78 to 82 atoms): 94 to 304 s each on 16 vCPUs (AMD EPYC, Intel Xeon).", "r²SCAN-D3 single point, 6 runs (78 to 82 atoms): 9 to 32 s each on 16 vCPUs (AMD EPYC, Intel Xeon).", "HSE06 single point, 6 runs (78 to 82 atoms): 24 to 45 s each on 16 vCPUs (AMD EPYC)."]}